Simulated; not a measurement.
{"series": "Adsorption of HfCp2Me2 on bare oxides", "what_changes": "the oxide", "about": "These values are gathered from the members' own records, and the series may have further members that aren't given here. A pair of members is compared in the methods that have both. The methods disagree on it if two put it in opposite orders, each by more than any stated margin, and it's otherwise too close to tell if one is within that margin. Signs are counted likewise. A percentage is null where the mean size is within the margin. Agreement between methods doesn't show that they're right.", "quantities": [{"quantity": "adsorption energy, in eV", "methods_and_checks": ["Plane-wave PAW DFT, with one adsorbate in a periodic slab's cell. A learned potential proposed the poses, r²SCAN+rVV10 relaxed the best, and the other functionals took its lowest structure, which they relaxed again on metals and left as it was elsewhere, so another form may be lower in them. Each value is for the lowest structure found in which the adsorbate stays whole, counted from the clean slab and the free adsorbate, and is negative for binding. A member that reacted in every start, or in effect in its lowest structure, is missing. Reactions weren't searched for and no barrier was calculated, so a member with no remark on a lower product may be only metastable too. Members can also differ in their cell, as each one's coverage shows, and unlike surfaces in their slab's thickness and in how fully they're ended."], "members": [{"member": "bare Cu₂O(111)", "note": "0.8 per nm²; C bonded to the surface's Cu at 2.13 Å; counted from a metastable form of the clean slab; the search also met a lower product of a reaction, at -2.98 eV in r²SCAN+rVV10; its class is unchecked against measurements", "r²SCAN+rVV10": -1.75, "rev-vdW-DF2": -1.48, "RPBE-D3": -1.93, "HSE06-D3": -2.13, "ωB97M-V": -1.97}, {"member": "bare monoclinic WO₃(001)", "note": "0.9 per nm²; C bonded to the surface's W at 2.74 Å; the search also met a lower product of a reaction, at -2.74 eV in r²SCAN+rVV10; that product may have a partly filled band, so its energy may depend more than usual on the coverage; its class is unchecked against measurements; its own record has a doubt", "r²SCAN+rVV10": -1.13, "rev-vdW-DF2": -0.91, "RPBE-D3": -1.09, "HSE06-D3": -1.32, "ωB97M-V": -1.14}], "agreement": {"margin": 0.05, "all methods": {"on_each_member's_sign": {"agree": 2, "disagree": 0}, "on_each_pair's_order": {"agree": 1, "disagree": 0}}, "rev-vdW-DF2 against r²SCAN+rVV10": {"on_each_member's_sign": {"agree": 2, "disagree": 0}, "on_each_pair's_order": {"agree": 1, "disagree": 0}, "mean_difference": 0.245, "mean_absolute_difference_as_percent_of_the_mean_size": 17.0, "mean_absolute_difference_in_changes_between_members_as_percent_of_their_mean_size": 8.1}, "RPBE-D3 against r²SCAN+rVV10": {"on_each_member's_sign": {"agree": 2, "disagree": 0}, "on_each_pair's_order": {"agree": 1, "disagree": 0}, "mean_difference": -0.07, "mean_absolute_difference_as_percent_of_the_mean_size": 7.6, "mean_absolute_difference_in_changes_between_members_as_percent_of_their_mean_size": 35.5}, "HSE06-D3 against r²SCAN+rVV10": {"on_each_member's_sign": {"agree": 2, "disagree": 0}, "on_each_pair's_order": {"agree": 1, "disagree": 0}, "mean_difference": -0.285, "mean_absolute_difference_as_percent_of_the_mean_size": 19.8, "mean_absolute_difference_in_changes_between_members_as_percent_of_their_mean_size": 30.6}, "ωB97M-V against r²SCAN+rVV10": {"on_each_member's_sign": {"agree": 2, "disagree": 0}, "on_each_pair's_order": {"agree": 1, "disagree": 0}, "mean_difference": -0.115, "mean_absolute_difference_as_percent_of_the_mean_size": 8.0, "mean_absolute_difference_in_changes_between_members_as_percent_of_their_mean_size": 33.9}}}]}